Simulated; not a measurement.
{"film": "amorphous In–Ga–Zn oxide (In:Ga:Zn = 3:1:1)", "defect": "an oxygen vacancy", "series": "Oxygen vacancies in amorphous In–Ga–Zn oxide (In:Ga:Zn = 3:1:1), from site to site", "method": "Plane-wave PAW DFT in our DFT code, at the one k-point (¼, ¼, ¼) and at the film's own fixed lattice. r²SCAN found the structures, with the middle of a smooth cutoff at 330 eV in the searches and then at 540 eV. HSE06, DD-PBE0 and HISS are single points at those structures, at 510 eV. DD-PBE0 has 1/ε∞ = 0.26 of exact exchange, by the film's calculated ε∞, and HISS is a double range-separated hybrid. An even number of electrons was relaxed without spin, and then tested for a lower magnetic state in r²SCAN, but in the hybrids only at saddles with a narrow gap. \"HSE06, relaxed\" is no single point, but has each structure converged again in HSE06. At each charge DFT relaxed starting structures about the site, and for a full shell that stayed there a learned potential proposed more. The lowest form at the site was taken, which needn't be the lowest in the cell. Where hops were searched, it then settled, step by step, into any lower minimum that it reaches with its electrons kept, either over less than 0.2 eV or, if that minimum is no hop away, by a way no higher than its lowest hop. Values are for the settled form unless they say otherwise. A vacancy lies at that O site of the perfect film which is left over when all O are matched to those by the least movement, so it can move while trapped electrons stay on some of the same metals. An ionised one often settles at another site, and its main level then includes that move. Annealing, which wasn't done, would let an ionised one find lower sites and the glass close up further about it, and so raise its levels. A hop moves an O or H by over 1.5 Å to another site, or changes what an H is bonded to. It keeps any trapped electrons at every minimum and saddle on its way, and in r²SCAN has a barrier back of at least 0.15 eV. Its barrier is r²SCAN's highest saddle over the start, with no zero-point energy or correction for images. Where it has several, those within 0.1 eV of that one were tested too, and some lower ones, as where its prefactor is large. Its rate adds the waiting time over any of them that lengthens the wait by a quarter or more in some method. An untested one may still be the slowest. A rate is along that one way, and counts no time in any minimum but the start. A hop's end may fall further. A single hop may be undone, so these aren't the activation energies of diffusion. Climbing-image nudged elastic bands (NEBs) ran towards the likeliest neighbouring minima. A saddle was sought at each hump, and any that converged was relaxed down both sides, until saddles, or NEBs with no hump, joined the two ends, or a few rounds had run. The lowest hops found are given, with each sort of end in turn. Rates are from harmonic transition-state theory with quantum modes and no thermal expansion, times Skodje and Truhlar's tunnelling factor for a parabolic barrier. A prefactor is one saddle's rate divided by exp(−barrier/kT), so it includes the zero-point energy, which the barrier leaves out. Every method's rate has r²SCAN's prefactor, in which any other mode within 15 cm⁻¹ of zero counts as 15. The modes are the whole cell's, at the lower cutoff. Structures and charges are r²SCAN's. In, Ga and Zn count as bonded to O within 2.65, 2.35 and 2.5 Å, and to H within 2.45, 2.2 and 2.25. A bond to O is broken or made if it passes that by 0.15 Å on both sides. Coordinates are in Å from the O, the vacant site, the H or the middle of two H.", "film's_making": "The film is modelled by 8 cubic, periodic and stoichiometric cells of 168 atoms, with no surface and no hydrogen of their own. A learned potential cooled each from a melt, at 10 K/ps from 1,900 to 700 K, at no pressure. r²SCAN relaxed the cells to zero pressure, though a cube keeps a shear stress of about 1 GPa, and aged them: it put a vacancy (neutral, and +2) or a proton at each O, or a hydride beside each metal atom, relaxed, undid that and relaxed again, and kept any form that was over 0.04 eV lower with no O–O or metal–metal bond. A wider search can still find lower ones. A sputtered or ALD film isn't made so, and its structure may differ.", "known_errors": "At 34 sites r²SCAN's search was repeated with twice the effort and another seed. Of their 50 lowest barriers, 37 stayed within 0.05 eV. The rest moved by a median of 24%, and three several-fold, mostly as the defect began in another form. At the full cutoff and with opposite finite differences, 12 hops' r²SCAN prefactors moved by 0.08 of a decade (root mean square; 20%), but the harmonic approximation itself wasn't tested. Converged again in cells eight times as large, in r²SCAN at the lower cutoff, 61 barriers moved by 0.10 eV (root mean square; 12% of their mean), and most where the defect rearranges the film widely. Nine more had saddles whose filled level lay over r²SCAN's conduction edge or within 0.3 eV of it, and at least four of those ionised. Even with their electrons kept at the defect, the nine fell by 25% on average (17% in HSE06 at those structures), and two by over 75%. At the same structures, 31 r²SCAN barriers differed in VASP by 0.05 eV (root mean square; 6%). Against the RPA at the same structures, 36 barriers of defects with H were on average 12% lower in r²SCAN, and 7 to 8% in HSE06 and DD-PBE0, while HISS's scattered by 12%. For 24 of bare vacancies, the root mean square difference was 5% in HSE06 and DD-PBE0, 10% in r²SCAN and 14% in HISS. ", "lab_check": "We found no measured barrier or rate that is known to be this defect's, so these values are unchecked. Models of films' anneals and transistors' drift that were built on like calculations have missed their tests against measurements.", "cell": {"atoms": "In42 Ga14 Zn14 O98", "side_Å": 12.91, "film's_density_g/cm³": 6.27}, "site": "cell 2, site 159 (In2Zn2), an O that was chosen at random, apart from its cell's others", "charges": [{"charge": "+2", "start": {"vacant_O_site_in_the_perfect_film": {"its_metals_(and_how_many_O_each_has)": "Zn at 2.00 Å (4 O), Zn at 2.06 Å (4 O), In at 2.12 Å (5 O), In at 2.21 Å (6 O)", "Bader_charge_e": -1.29, "electron's_potential_energy_over_the_mean_at_O_eV": -0.01}}, "search": "13 relaxations at neighbouring places, 19 NEBs and 19 saddles", "hops": [{"hop": "the vacancy moves", "saddles_on_the_way": 4, "at_the_highest": "a rearrangement on the way", "film's_change": {"furthest_move": "O by 1.93 Å", "move_over_0.5_Å": "6 O and 1 Zn", "bonds_broken": "4 In–O, 1 Ga–O and 3 Zn–O", "bonds_made": "2 In–O, 1 Ga–O and 1 Zn–O"}, "saddle": {"its_unstable_mode_moves_most": "O", "moving_O's_metals": "In at 2.06 Å (5 O), Zn at 2.08 Å (5 O), In at 2.10 Å (5 O)", "atoms_within_3.5_Å_of_the_moving_O_xyz": "O 0.00 0.00 0.00; In 0.28 1.51 1.37; Zn -0.79 -1.92 -0.12; In 0.81 0.10 -1.93; In -2.37 0.96 -0.84; O 0.37 -2.02 -1.91; O -2.41 -1.21 -0.87; O -0.96 1.25 -2.44; O -0.16 -2.46 1.66; O 0.68 0.11 2.92; In 1.59 -1.59 2.17; O 0.39 3.18 -0.06; O 1.94 1.90 -1.95", "imaginary_wavenumber_cm⁻¹": 105}, "end": {"metals_about_the_emptied_site": "In2GaZn"}, "end_over_the_start_eV": {"r²SCAN": -0.01, "HSE06": -0.08, "DD-PBE0": -0.08, "HISS": -0.12, "HSE06, relaxed": -0.11}, "barrier_eV": {"r²SCAN": 0.47, "HSE06": 0.59, "DD-PBE0": 0.59, "HISS": 0.7, "HSE06, relaxed": 0.59}, "barrier's_range_across_methods": {"eV": 0.23, "percent_of_their_mean": 39}, "repeats": [{"method": "Exact exchange with RPA correlation in our DFT code, on r²SCAN's orbitals, with a screening cutoff of 200 eV and at the same k-point and structures. The program warns of so coarse a mesh, but in one InGaZnO₄ cell a 2×2×2 one moved a level and two barriers by under 0.01 eV (about 1% of a barrier).", "barrier_eV": 0.58}], "zero-point_change_eV": -0.05, "other_saddles_that_slow_it": [{"over_r²SCAN's_highest_eV": {"r²SCAN": -0.01, "HSE06": -0.06, "DD-PBE0": -0.07, "HISS": -0.14}, "imaginary_wavenumber_cm⁻¹": 23, "zero-point_change_eV": -0.03, "prefactor_THz": {"100 °C": 19.0, "250 °C": 17.0, "400 °C": 17.0}}, {"over_r²SCAN's_highest_eV": {"r²SCAN": -0.13, "HSE06": -0.25, "DD-PBE0": -0.25, "HISS": -0.38}, "imaginary_wavenumber_cm⁻¹": 111, "zero-point_change_eV": 0.01, "prefactor_THz": {"100 °C": 2.1, "250 °C": 2.2, "400 °C": 2.2}}], "rates": {"100 °C": {"prefactor_THz": 86.0, "log10_of_the_rate_per_second": {"r²SCAN": 6.9, "HSE06": 5.8, "DD-PBE0": 5.7, "HISS": 4.5, "HSE06, relaxed": 5.8}, "range_in_decades": 2.4}, "250 °C": {"prefactor_THz": 73.0, "log10_of_the_rate_per_second": {"r²SCAN": 8.5, "HSE06": 7.9, "DD-PBE0": 7.9, "HISS": 7.1, "HSE06, relaxed": 7.9}, "range_in_decades": 1.5}, "400 °C": {"prefactor_THz": 69.0, "log10_of_the_rate_per_second": {"r²SCAN": 9.4, "HSE06": 9.0, "DD-PBE0": 9.0, "HISS": 8.5, "HSE06, relaxed": 9.0}, "range_in_decades": 0.9}}, "notes": ["Its rates count the other saddles given too, while the barrier and the prefactor beside them are those of r²SCAN's highest alone. A height over it is from single points at both saddles, as the search left them, with spin tested only at a narrow gap. Relaxed HSE06 takes HSE06's."]}, {"hop": "the vacancy moves", "saddles_on_the_way": 2, "film's_change": {"furthest_move": "O by 2.55 Å", "move_over_0.5_Å": "2 O, 2 Zn and 1 In", "bonds_broken": "3 In–O and 1 Zn–O", "bonds_made": "5 In–O and 1 Zn–O"}, "saddle": {"its_unstable_mode_moves_most": "O", "moving_O's_metals": "Zn at 1.88 Å (3 O), In at 2.16 Å (5 O)", "atoms_within_3.5_Å_of_the_moving_O_xyz": "O 0.00 0.00 0.00; Zn 0.15 1.86 -0.22; In 0.58 -0.42 2.04; Zn -1.96 -0.90 -1.30; In 2.60 -0.81 -0.42; O -0.47 1.40 2.42; O -1.27 -1.43 2.30; O 1.90 -0.39 -2.38; O -0.79 -1.07 -2.77; O 0.83 2.22 -2.04; O 2.44 -1.13 1.66; In -2.32 0.52 2.21; In 0.73 -2.46 -2.11", "imaginary_wavenumber_cm⁻¹": 128}, "end": {"metals_about_the_emptied_site": "In2Zn"}, "end_over_the_start_eV": {"r²SCAN": -0.91, "HSE06": -1.0, "DD-PBE0": -1.02, "HISS": -1.16, "HSE06, relaxed": -1.02}, "barrier_eV": {"r²SCAN": 0.6, "HSE06": 0.59, "DD-PBE0": 0.6, "HISS": 0.62, "HSE06, relaxed": 0.58}, "barrier's_range_across_methods": {"eV": 0.04, "percent_of_their_mean": 6}, "zero-point_change_eV": -0.01, "rates": {"100 °C": {"prefactor_THz": 17.0, "log10_of_the_rate_per_second": {"r²SCAN": 5.1, "HSE06": 5.3, "DD-PBE0": 5.2, "HISS": 4.9, "HSE06, relaxed": 5.4}, "range_in_decades": 0.5}, "250 °C": {"prefactor_THz": 17.0, "log10_of_the_rate_per_second": {"r²SCAN": 7.5, "HSE06": 7.5, "DD-PBE0": 7.5, "HISS": 7.3, "HSE06, relaxed": 7.7}, "range_in_decades": 0.4}, "400 °C": {"prefactor_THz": 17.0, "log10_of_the_rate_per_second": {"r²SCAN": 8.7, "HSE06": 8.8, "DD-PBE0": 8.8, "HISS": 8.6, "HSE06, relaxed": 8.9}, "range_in_decades": 0.3}}}, {"hop": "the vacancy moves", "saddles_on_the_way": 3, "at_the_highest": "a rearrangement on the way", "film's_change": {"furthest_move": "O by 3.64 Å", "move_over_0.5_Å": "4 O and 1 Zn", "bonds_broken": "6 In–O", "bonds_made": "4 In–O and 1 Zn–O"}, "saddle": {"its_unstable_mode_moves_most": "O", "moving_O's_metals": "Zn at 1.92 Å (4 O), Ga at 2.20 Å (5 O), In at 2.21 Å (6 O), In at 2.65 Å (5 O)", "atoms_within_3.5_Å_of_the_moving_O_xyz": "O 0.00 0.00 0.00; Zn 0.40 0.38 -1.84; Ga -1.69 -0.38 1.35; In 1.18 -1.57 1.01; In 0.41 1.94 1.76; O 1.62 0.19 2.19; O -1.59 1.44 1.69; O -0.87 -1.95 1.72; Zn -2.05 1.94 -0.27; O -2.87 -0.14 -0.09; O -0.93 1.87 -2.11; O -0.49 -1.46 -2.73; In -2.32 -1.27 -1.74; O 2.55 -1.82 -0.62; In 0.94 -2.75 -1.89", "imaginary_wavenumber_cm⁻¹": 90}, "end": {"metals_about_the_emptied_site": "In3"}, "end_over_the_start_eV": {"r²SCAN": -0.71, "HSE06": -0.77, "DD-PBE0": -0.78, "HISS": -0.87, "HSE06, relaxed": -0.77}, "barrier_eV": {"r²SCAN": 0.61, "HSE06": 0.7, "DD-PBE0": 0.72, "HISS": 0.9, "HSE06, relaxed": 0.71}, "barrier's_range_across_methods": {"eV": 0.29, "percent_of_their_mean": 39}, "zero-point_change_eV": -0.04, "rates": {"100 °C": {"prefactor_THz": 8.5, "log10_of_the_rate_per_second": {"r²SCAN": 4.7, "HSE06": 3.4, "DD-PBE0": 3.2, "HISS": 0.8, "HSE06, relaxed": 3.3}, "range_in_decades": 3.9}, "250 °C": {"prefactor_THz": 7.0, "log10_of_the_rate_per_second": {"r²SCAN": 7.0, "HSE06": 6.1, "DD-PBE0": 5.9, "HISS": 4.2, "HSE06, relaxed": 6.0}, "range_in_decades": 2.8}, "400 °C": {"prefactor_THz": 6.4, "log10_of_the_rate_per_second": {"r²SCAN": 8.2, "HSE06": 7.5, "DD-PBE0": 7.4, "HISS": 6.1, "HSE06, relaxed": 7.5}, "range_in_decades": 2.1}}}]}, {"charge": "0", "start": {"vacant_O_site_in_the_perfect_film": {"its_metals_(and_how_many_O_each_has)": "Zn at 2.00 Å (4 O), Zn at 2.06 Å (4 O), In at 2.12 Å (5 O), In at 2.21 Å (6 O)", "Bader_charge_e": -1.29, "electron's_potential_energy_over_the_mean_at_O_eV": -0.01}, "trapped_electrons": {"of_the_highest_filled_level": "In with 4 O has 21% (and gains 0.74 e), Zn with 3 O has 9% (and gains 0.18 e), Zn with 3 O has 7% (and gains 0.16 e)", "closest_of_those_metals": "In–Zn at 2.93 Å, against 3.19 in the perfect film"}}, "search": "14 relaxations at neighbouring places, 13 NEBs and 12 saddles", "ionising": "It can give electrons to the conduction band. In r²SCAN the lowest such way found has its top 0.24 eV over the start. That is only an upper bound, and has no rate, since the band lies well over its true edge at this k-point.", "hops": "None with a converged saddle and its electrons trapped all the way was found within about 3.5 eV, which doesn't show that there is none."}], "note_on_the_runs": "A run of rough relaxations has up to four, with the time of all and the steps of the longest.", "run_times": ["rough r²SCAN relaxations of a search, in our DFT code, 8 runs (167 atoms): 163 to 437 s each on 8 vCPUs (AMD EPYC).", "rough r²SCAN bands, with their saddles and descents, in our DFT code, 32 runs (167 atoms): 116 to 2,168 s each on 8 vCPUs (AMD EPYC, Intel Xeon).", "r²SCAN saddle search and single point, in our DFT code, 4 runs (167 atoms): 304 to 422 s each on 8 vCPUs (AMD EPYC).", "single points in HSE06, DD-PBE0, HISS, with the search for lower states, in our DFT code, 6 runs (167 atoms): 36 to 57 s each on one H200.", "HSE06 saddle search and single point, in our DFT code, 3 runs (167 atoms): 32 to 34 s each on one H200.", "r²SCAN relaxation and single point, in our DFT code, 3 runs (167 atoms): 233 to 267 s each on 8 vCPUs (AMD EPYC).", "HSE06 relaxation and single point, in our DFT code (167 atoms): 22 s on one H100.", "the whole cell's rough r²SCAN force constants, by finite differences, in our DFT code, 4 runs (167 atoms): 185 to 217 s each on one H200.", "HSE06 relaxation and single point, in our DFT code, 2 runs (167 atoms): 21 to 28 s each on one H200.", "single point with r²SCAN, then the RPA, in our DFT code, 2 runs (167 atoms): 88 to 90 s each on one H200.", "the whole cell's rough r²SCAN force constants, by finite differences, in our DFT code, 3 runs (167 atoms): 185 to 277 s each on one H100.", "single points in r²SCAN, HSE06, DD-PBE0, HISS, with the search for lower states, in our DFT code, 4 runs (167 atoms): 41 to 43 s each on one H100."]}